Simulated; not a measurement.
{"series": "Adsorption of the hydrides of Si, P, S and Cl on GaN(0001), with three Cl for every four top Ga atoms", "what_changes": "the element", "about": "These values are gathered from the members' own records, and the series may have further members that aren't given here. A pair of members is compared in the methods that have both. The methods disagree on it if two put it in opposite orders, each by more than any stated margin, and it's otherwise too close to tell if one is within that margin. Signs are counted likewise. A percentage is null where the mean size is within the margin. Agreement between methods doesn't show that they're right.", "quantities": [{"quantity": "adsorption energy, in eV", "methods_and_checks": ["Plane-wave PAW DFT, with one adsorbate in a periodic slab's cell. A learned potential proposed the poses, r²SCAN+rVV10 relaxed the best, and the other functionals took its lowest structure, which they relaxed again on metals and left as it was elsewhere, so another form may be lower in them. Each value is for the lowest structure found in which the adsorbate stays whole, counted from the clean slab and the free adsorbate, and is negative for binding. A member that reacted in every start, or in effect in its lowest structure, is missing. Reactions weren't searched for and no barrier was calculated, so a member with no remark on a lower product may be only metastable too. Members can also differ in their cell, as each one's coverage shows, and unlike surfaces in their slab's thickness and in how fully they're ended."], "members": [{"member": "SiH4", "note": "1.0 per nm²; no bond to the surface; its class is unchecked against measurements", "r²SCAN+rVV10": -0.15, "rev-vdW-DF2": -0.15, "RPBE-D3": -0.15, "HSE06-D3": -0.22, "ωB97M-V": -0.19}, {"member": "PH3", "note": "1.0 per nm²; P bonded to the surface's Ga at 2.44 Å, with 1 Ga–Cl bond of the slab opened; the search also met a lower product of a reaction, at -0.59 eV in r²SCAN+rVV10; its class is unchecked against measurements", "r²SCAN+rVV10": -0.51, "rev-vdW-DF2": -0.33, "RPBE-D3": -0.38, "HSE06-D3": -0.74, "ωB97M-V": -0.55}, {"member": "H2S", "note": "1.0 per nm²; S bonded to the surface's Ga at 2.37 Å, hydrogen-bonded, with 3 Ga–Cl bonds of the slab opened; its class is unchecked against measurements", "r²SCAN+rVV10": -0.45, "rev-vdW-DF2": -0.28, "RPBE-D3": -0.36, "HSE06-D3": -0.61, "ωB97M-V": -0.41}, {"member": "HCl", "note": "1.0 per nm²; hydrogen-bonded; its class is unchecked against measurements", "r²SCAN+rVV10": -0.2, "rev-vdW-DF2": -0.17, "RPBE-D3": -0.18, "HSE06-D3": -0.22, "ωB97M-V": -0.19}], "agreement": {"margin": 0.05, "all methods": {"on_each_member's_sign": {"agree": 4, "disagree": 0}, "on_each_pair's_order": {"agree": 4, "disagree": 0, "too_close_to_tell": 2}}, "rev-vdW-DF2 against r²SCAN+rVV10": {"on_each_member's_sign": {"agree": 4, "disagree": 0}, "on_each_pair's_order": {"agree": 4, "disagree": 0, "too_close_to_tell": 2}, "mean_difference": 0.095, "mean_absolute_difference_as_percent_of_the_mean_size": 29.0, "mean_absolute_difference_in_changes_between_members_as_percent_of_their_mean_size": 51.1}, "RPBE-D3 against r²SCAN+rVV10": {"on_each_member's_sign": {"agree": 4, "disagree": 0}, "on_each_pair's_order": {"agree": 4, "disagree": 0, "too_close_to_tell": 2}, "mean_difference": 0.06, "mean_absolute_difference_as_percent_of_the_mean_size": 18.3, "mean_absolute_difference_in_changes_between_members_as_percent_of_their_mean_size": 34.6}, "HSE06-D3 against r²SCAN+rVV10": {"on_each_member's_sign": {"agree": 4, "disagree": 0}, "on_each_pair's_order": {"agree": 5, "disagree": 0, "too_close_to_tell": 1}, "mean_difference": -0.12, "mean_absolute_difference_as_percent_of_the_mean_size": 36.6, "mean_absolute_difference_in_changes_between_members_as_percent_of_their_mean_size": 54.1}, "ωB97M-V against r²SCAN+rVV10": {"on_each_member's_sign": {"agree": 4, "disagree": 0}, "on_each_pair's_order": {"agree": 5, "disagree": 0, "too_close_to_tell": 1}, "mean_difference": -0.0075, "mean_absolute_difference_as_percent_of_the_mean_size": 9.9, "mean_absolute_difference_in_changes_between_members_as_percent_of_their_mean_size": 21.8}}}]}